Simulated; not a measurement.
{"series": "The size of Bi on a site of In in crystals with a gap, at the charge +1", "what_changes": "the host", "about": "These values are gathered from the members' own records, and the series may have further members that aren't given here. A pair of members is compared in the methods that have both. The methods disagree on it if two put it in opposite orders, each by more than any stated margin, and it's otherwise too close to tell if one is within that margin. Signs are counted likewise. A percentage is null where the mean size is within the margin. Agreement between methods doesn't show that they're right.", "quantities": [{"quantity": "the relaxation volume with the Fermi level tied to the conduction band's edge, in Å³", "methods_and_checks": ["Plane-wave PAW DFT, from supercells' stresses, with each method on its own lattice. Against measurements, and as a share of their mean size, HSE06 missed the volumes of 12 dopants in Si, Ge, GaAs and diamond by 20% on average, the pressure shifts of 16 levels in Si, Ge, GaAs and InP by 19%, and the traceless dipoles of 6 defects in Si and diamond by 26%, with every clear sign right. Most of those levels' shifts are largely the band's own. No other host was checked, and so no oxide or nitride."], "members": [{"member": "bixbyite In2O3", "HSE06": 12.2, "DD-r²SCAN": 11.8, "r²SCAN": 12.2}, {"member": "zinc-blende InP", "HSE06": 27.2, "DD-r²SCAN": 27.2, "r²SCAN": 27.2}], "agreement": {"margin": 0.7, "all methods": {"on_each_member's_sign": {"agree": 2, "disagree": 0}, "on_each_pair's_order": {"agree": 1, "disagree": 0}}, "DD-r²SCAN against HSE06": {"on_each_member's_sign": {"agree": 2, "disagree": 0}, "on_each_pair's_order": {"agree": 1, "disagree": 0}, "mean_difference": -0.2, "mean_absolute_difference_as_percent_of_the_mean_size": 1.0, "mean_absolute_difference_in_changes_between_members_as_percent_of_their_mean_size": 2.7}, "r²SCAN against HSE06": {"on_each_member's_sign": {"agree": 2, "disagree": 0}, "on_each_pair's_order": {"agree": 1, "disagree": 0}, "mean_difference": 0.0, "mean_absolute_difference_as_percent_of_the_mean_size": 0.0, "mean_absolute_difference_in_changes_between_members_as_percent_of_their_mean_size": 0.0}}}]}